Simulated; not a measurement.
{"material": "R3m RbIO₃(11-20) on F-43m AlAs(110)", "family": "junctions of semiconductors and insulators", "design": {"substrate": "AlAs", "film": "RbIO3", "fit": 1}, "method": "One abrupt interface between two stoichiometric slabs in vacuum, at 0 K, with the film strained to the substrate. Each crystal was relaxed beforehand in r²SCAN+rVV10 in VASP. The learned potential PET-MAD ranked its faces and endings, and with D3 chose the arrangement, and but for a ferromagnet set the film's thinning and inner displacements and each slab's far face, which DFT holds as they are. r²SCAN+rVV10 in our DFT code (PAW, 480 eV, dipole correction) relaxed up to 6 Å on each side of the interface, and the same atoms of each slab alone, for up to three pairs of endings. The values are those of the pair with the highest work of separation less what its two cuts cost in the potential. Band edges are those of the unstrained bulk crystals in HSE06, plus any spin–orbit shift from r²SCAN in VASP, lined up by the atoms' potentials in each slab's middle, and followed to the interface along any field there.", "check_against_measurements": {"summary": "The valence offsets were compared with published measurements on 103 pairs, whatever face was measured, and the conduction offsets on 40, many of them derived from measured gaps. They were 0.91 and 0.93 eV off (root mean square). Half of the valence offsets were within 0.38 eV, but 19 missed by over 1 eV, and the worst by 3.9 eV. Sorted afterwards, those with a face that is said to be made neutral by a partly filled plane, or with a warning of a field, did no better than predicting no change, and those with a gap of over 6 eV were about 1.2 eV off. The work and the dipole are unchecked. About a fifth of the library was added after this comparison: most of its magnets, ordered alloys and semimetals, every crystal of over 24 atoms, and those with Pr, Nd or a noble gas.", "properties": {"valence offset": {"bar": "missed, with a mean error in a change of 0.92 eV, against a bar of 0.35 and 1.76 for predicting no change", "least_change_taken_as_resolved": "0.95 eV"}, "conduction offset": {"bar": "missed, with a mean error in a change of 0.70 eV, against a bar of 0.35 and 1.42 for predicting no change", "least_change_taken_as_resolved": "0.95 eV"}}}, "known_limit": "Our DFT code often warns that a k-mesh, which is shifted off Γ, lacks the crystal's symmetry. For 107 bulk crystals with that warning, the HSE06 gaps were within 0.1 eV of VASP's. Its effect on the slabs is untested.", "warnings": ["Nothing tests whether the two crystals would react, or whether this interface could be grown. Other faces, endings or oxygen contents can give very different values."], "caution": "Some of these results are doubtful; see the notes after them.", "substrate": {"formula": "AlAs", "space_group": "F-43m", "lattice_lengths_A": [5.667, 5.667, 5.667], "face": "(110)", "cells_in_the_ending": 1, "outer_planes_before_relaxing": "AlAs, AlAs at 2.0 Å", "hse06_gap_eV": 1.98, "spin_orbit_coupling_included": true, "bare_ionisation_energy_eV": 5.74, "bare_electron_affinity_eV": 3.76}, "film": {"formula": "RbIO3", "space_group": "R3m", "lattice_lengths_A": [6.315, 6.315, 7.751], "face": "(11-20)", "cells_in_the_ending": 1, "outer_planes_before_relaxing": "O, RbIO at 1.4 Å, O at 2.8 Å", "hse06_gap_eV": 3.59, "spin_orbit_coupling_included": true, "bare_ionisation_energy_eV": 6.48, "bare_electron_affinity_eV": 2.89}, "fit": "3 cells of RbIO₃(11-20) on 4 of AlAs(110), with [0001] along [1-10], in 90.8 Å² and 162 atoms; the film is strained by +3.6% and +3.4% in the plane and −2.2% along its normal", "values": {"valence_offset_eV": -2.54, "conduction_offset_eV": -0.93, "work_of_separation_J_per_m2": 0.7, "shortest_distance_across_A": 1.84, "interface_dipole_eV": -1.8, "alignment": "staggered (type II), with the lower conduction edge in RbIO₃ and the higher valence edge in AlAs"}, "standard_errors": {}, "definitions": {"valence_offset_eV": "The film's valence edge less the substrate's.", "conduction_offset_eV": "The film's conduction edge less the substrate's.", "work_of_separation_J_per_m2": "The energy to part the interface into two relaxed slabs, with the film still strained.", "shortest_distance_across_A": "The shortest distance between an atom of the substrate and one of the film.", "interface_dipole_eV": "How far joining raises the film's levels against the substrate's, from where a common vacuum level puts them."}, "search": ["the learned potential PET-MAD, with D3's dispersion, relaxed 32 placings, and has a work of separation of 0.78 J/m² for this one", "AlAs ends, before relaxing and in one cell of its face, in AlAs, AlAs at 2.0 Å", "RbIO₃ ends, before relaxing and in one cell of its face, in O, RbIO at 1.4 Å, O at 2.8 Å"], "other_endings": [], "bonding": "shortest distance across 1.84 Å (O–Al, the film's atom first); contacts within 1.17 times their covalent radii and 0.7 Å of both atoms' shortest: O–Al 3.3 per nm² at 1.84–1.87 Å, Rb–As 4.4 per nm² at 3.24–3.89 Å", "structure": {"cell_A": [[8.015, 0.0, 0.0], [0.0, 11.334, 0.0], [0.0, 0.0, 50.4]], "symbols": "Al As Al As Al As Al As Al As Al As Al As Al As Al As Al As Al As Al As Al As Al As Al As Al As Al As Al As Al As Al As Al As Al As Al As Al As Al As Al As Al As Al As Al As Al As Al As Al As Al As Al As Al As Al As O Rb I O O O Rb I O O O Rb I O O O Rb I O O O Rb I O O O Rb I O O O Rb I O O O Rb I O O O Rb I O O O Rb I O O O Rb I O O O Rb I O O O Rb I O O O Rb I O O O Rb I O O O Rb I O O O Rb I O O O Rb I O O", "substrate_atoms": 72, "positions_from_the_learned_potential_A": [[8.01, 10.91, 8.01], [2.0, 4.08, 7.33], [2.0, 2.85, 9.45], [8.01, 1.43, 9.57], [0.0, 11.32, 11.57], [2.0, 4.22, 11.53], [2.0, 2.83, 13.55], [0.0, 1.42, 13.55], [0.0, 0.0, 15.56], [2.0, 4.25, 15.56], [2.0, 2.83, 17.56], [0.0, 1.42, 17.56], [7.99, 0.01, 19.61], [1.99, 4.23, 19.55], [1.97, 2.77, 21.56], [7.97, 1.38, 21.65], [0.0, 11.07, 23.56], [1.96, 4.05, 23.65], [8.01, 5.24, 8.01], [2.0, 9.75, 7.33], [2.0, 8.52, 9.45], [8.01, 7.09, 9.57], [0.0, 5.65, 11.57], [2.0, 9.89, 11.53], [2.0, 8.5, 13.55], [0.0, 7.08, 13.55], [0.0, 5.67, 15.56], [2.0, 9.92, 15.56], [2.0, 8.5, 17.56], [0.0, 7.08, 17.56], [0.01, 5.67, 19.55], [2.0, 9.93, 19.54], [2.09, 8.59, 21.6], [0.06, 7.15, 21.51], [7.99, 5.23, 22.95], [2.1, 9.85, 23.64], [4.0, 10.91, 8.01], [6.01, 4.08, 7.33], [6.01, 2.85, 9.45], [4.01, 1.43, 9.57], [4.01, 11.32, 11.57], [6.01, 4.22, 11.53], [6.01, 2.83, 13.55], [4.01, 1.42, 13.55], [4.01, 0.0, 15.56], [6.01, 4.25, 15.56], [6.01, 2.83, 17.56], [4.01, 1.42, 17.56], [4.02, 11.32, 19.56], [6.03, 4.23, 19.57], [6.0, 2.86, 21.65], [4.02, 1.44, 21.5], [4.09, 11.32, 23.47], [5.99, 4.21, 23.71], [4.0, 5.24, 8.01], [6.01, 9.75, 7.33], [6.01, 8.52, 9.45], [4.01, 7.09, 9.57], [4.01, 5.65, 11.57], [6.01, 9.89, 11.53], [6.01, 8.5, 13.55], [4.01, 7.08, 13.55], [4.01, 5.67, 15.56], [6.01, 9.92, 15.56], [6.01, 8.5, 17.56], [4.01, 7.08, 17.56], [4.01, 5.63, 19.55], [6.01, 9.89, 19.56], [5.99, 8.47, 21.61], [4.0, 7.06, 21.51], [3.92, 5.51, 23.39], [5.97, 9.76, 23.62], [5.46, 9.73, 43.07], [5.35, 1.18, 41.99], [4.26, 8.81, 42.07], [2.32, 10.91, 42.02], [4.72, 9.44, 40.42], [7.52, 0.01, 40.41], [2.54, 10.6, 38.92], [6.71, 10.6, 38.95], [7.57, 8.99, 38.93], [7.61, 0.12, 37.59], [4.95, 9.58, 37.16], [5.26, 1.13, 35.84], [4.04, 8.7, 35.84], [2.07, 10.79, 35.84], [4.94, 9.57, 34.51], [7.62, 0.13, 34.08], [2.59, 10.58, 32.75], [6.71, 10.59, 32.75], [7.41, 8.9, 32.75], [7.61, 0.12, 31.42], [4.95, 9.58, 30.99], [5.3, 1.17, 29.82], [4.16, 8.66, 29.62], [2.17, 10.92, 29.62], [5.13, 9.3, 28.21], [7.41, 0.33, 27.95], [2.32, 10.16, 26.89], [6.77, 10.73, 26.51], [7.74, 9.21, 26.74], [7.9, 0.37, 25.29], [0.12, 5.95, 43.07], [0.01, 8.74, 41.99], [6.93, 5.03, 42.07], [4.99, 7.13, 42.02], [7.39, 5.66, 40.42], [2.17, 7.57, 40.41], [5.21, 6.82, 38.92], [1.37, 6.83, 38.95], [2.23, 5.21, 38.93], [2.27, 7.68, 37.59], [7.62, 5.8, 37.16], [7.93, 8.69, 35.84], [6.71, 4.92, 35.84], [4.74, 7.01, 35.84], [7.61, 5.79, 34.51], [2.28, 7.69, 34.08], [5.26, 6.8, 32.75], [1.36, 6.81, 32.75], [2.07, 5.12, 32.75], [2.27, 7.68, 31.42], [7.62, 5.8, 30.99], [7.95, 8.72, 29.73], [6.74, 4.95, 29.62], [4.93, 7.01, 29.77], [7.62, 5.69, 28.19], [2.7, 7.47, 27.29], [5.88, 7.09, 26.46], [2.12, 6.37, 25.98], [2.37, 4.81, 26.84], [3.68, 6.48, 24.93], [2.79, 2.17, 43.07], [2.68, 4.96, 41.99], [1.59, 1.25, 42.07], [7.66, 3.35, 42.02], [2.05, 1.88, 40.42], [4.84, 3.79, 40.41], [7.88, 3.04, 38.92], [4.04, 3.05, 38.95], [4.9, 1.43, 38.93], [4.94, 3.9, 37.59], [2.28, 2.02, 37.16], [2.59, 4.91, 35.84], [1.36, 1.14, 35.84], [7.41, 3.23, 35.84], [2.27, 2.01, 34.51], [4.95, 3.91, 34.08], [7.93, 3.02, 32.75], [4.04, 3.03, 32.75], [4.74, 1.35, 32.75], [4.94, 3.9, 31.42], [2.28, 2.02, 30.99], [2.55, 4.9, 29.71], [1.32, 1.21, 29.66], [7.56, 3.31, 29.66], [2.08, 2.1, 28.23], [5.08, 3.19, 26.85], [7.92, 3.06, 26.54], [3.79, 2.05, 26.33], [4.3, 0.61, 27.29], [4.42, 1.26, 24.73]], "relaxed_positions_A": [[8.01, 10.91, 8.01], [2.0, 4.08, 7.33], [2.0, 2.85, 9.45], [8.01, 1.43, 9.57], [0.0, 11.32, 11.57], [2.0, 4.22, 11.53], [2.0, 2.83, 13.55], [0.0, 1.42, 13.55], [0.0, 0.0, 15.56], [2.0, 4.25, 15.56], [2.0, 2.83, 17.56], [0.0, 1.42, 17.56], [8.0, 0.02, 19.6], [2.0, 4.24, 19.57], [1.98, 2.78, 21.56], [7.99, 1.38, 21.67], [0.05, 11.08, 23.55], [1.95, 4.07, 23.67], [8.01, 5.24, 8.01], [2.0, 9.75, 7.33], [2.0, 8.52, 9.45], [8.01, 7.09, 9.57], [0.0, 5.65, 11.57], [2.0, 9.89, 11.53], [2.0, 8.5, 13.55], [0.0, 7.08, 13.55], [0.0, 5.67, 15.56], [2.0, 9.92, 15.56], [2.0, 8.5, 17.56], [0.0, 7.08, 17.56], [0.01, 5.68, 19.54], [2.0, 9.94, 19.55], [2.09, 8.6, 21.6], [0.06, 7.17, 21.52], [7.98, 5.25, 22.95], [2.13, 9.83, 23.68], [4.0, 10.91, 8.01], [6.01, 4.08, 7.33], [6.01, 2.85, 9.45], [4.01, 1.43, 9.57], [4.01, 11.32, 11.57], [6.01, 4.22, 11.53], [6.01, 2.83, 13.55], [4.01, 1.42, 13.55], [4.01, 0.0, 15.56], [6.01, 4.25, 15.56], [6.01, 2.83, 17.56], [4.01, 1.42, 17.56], [4.02, 11.33, 19.54], [6.03, 4.24, 19.58], [6.02, 2.87, 21.64], [4.03, 1.44, 21.52], [4.1, 11.32, 23.46], [6.0, 4.2, 23.74], [4.0, 5.24, 8.01], [6.01, 9.75, 7.33], [6.01, 8.52, 9.45], [4.01, 7.09, 9.57], [4.01, 5.65, 11.57], [6.01, 9.89, 11.53], [6.01, 8.5, 13.55], [4.01, 7.08, 13.55], [4.01, 5.67, 15.56], [6.01, 9.92, 15.56], [6.01, 8.5, 17.56], [4.01, 7.08, 17.56], [4.02, 5.65, 19.55], [6.01, 9.9, 19.59], [5.99, 8.47, 21.6], [4.0, 7.06, 21.54], [3.94, 5.5, 23.41], [5.99, 9.77, 23.67], [5.32, 9.65, 43.1], [5.21, 1.1, 42.02], [4.12, 8.73, 42.1], [2.18, 10.83, 42.05], [4.58, 9.36, 40.45], [7.38, -0.06, 40.44], [2.4, 10.52, 38.95], [6.57, 10.53, 38.97], [7.43, 8.91, 38.96], [7.47, 0.05, 37.62], [4.81, 9.5, 37.19], [5.12, 1.05, 35.87], [3.9, 8.62, 35.87], [1.93, 10.71, 35.87], [4.8, 9.49, 34.53], [7.48, 0.05, 34.1], [2.45, 10.5, 32.78], [6.57, 10.51, 32.78], [7.27, 8.82, 32.78], [7.47, 0.05, 31.45], [4.81, 9.5, 31.01], [5.23, 1.1, 29.8], [4.09, 8.59, 29.62], [2.08, 10.86, 29.65], [5.11, 9.22, 28.28], [7.39, 0.31, 27.93], [2.34, 10.1, 26.9], [6.78, 10.73, 26.46], [7.73, 9.23, 26.77], [7.94, 0.36, 25.31], [-0.02, 5.88, 43.1], [-0.13, 8.66, 42.02], [6.79, 4.96, 42.1], [4.85, 7.05, 42.05], [7.25, 5.58, 40.45], [2.03, 7.49, 40.44], [5.07, 6.74, 38.95], [1.23, 6.75, 38.97], [2.09, 5.13, 38.96], [2.13, 7.6, 37.62], [7.48, 5.72, 37.19], [7.8, 8.61, 35.87], [6.57, 4.84, 35.87], [4.6, 6.94, 35.87], [7.47, 5.71, 34.53], [2.14, 7.61, 34.1], [5.12, 6.72, 32.78], [1.23, 6.73, 32.78], [1.93, 5.05, 32.78], [2.13, 7.6, 31.45], [7.48, 5.72, 31.01], [7.87, 8.7, 29.68], [6.66, 4.91, 29.62], [4.85, 6.96, 29.85], [7.56, 5.68, 28.25], [2.71, 7.39, 27.36], [5.98, 7.08, 26.34], [2.17, 6.29, 26.03], [2.39, 4.74, 26.9], [3.71, 6.42, 25.0], [2.65, 2.1, 43.1], [2.54, 4.88, 42.02], [1.45, 1.18, 42.1], [7.52, 3.28, 42.05], [1.91, 1.81, 40.45], [4.71, 3.71, 40.44], [7.74, 2.97, 38.95], [3.9, 2.97, 38.97], [4.76, 1.35, 38.96], [4.8, 3.82, 37.62], [2.14, 1.94, 37.19], [2.45, 4.83, 35.87], [1.23, 1.06, 35.87], [7.27, 3.16, 35.87], [2.13, 1.94, 34.53], [4.81, 3.83, 34.1], [7.8, 2.94, 32.78], [3.9, 2.95, 32.78], [4.6, 1.27, 32.78], [4.8, 3.82, 31.45], [2.14, 1.94, 31.01], [2.45, 4.82, 29.71], [1.23, 1.14, 29.66], [7.46, 3.29, 29.69], [2.01, 2.04, 28.28], [5.12, 3.15, 26.85], [7.94, 3.03, 26.51], [3.82, 2.05, 26.29], [4.26, 0.62, 27.29], [4.48, 1.25, 24.74]], "largest_force_eV_per_A": 0.05}, "notes_on_the_results": {"warnings": ["The interface has rearranged, moving an atom of O in RbIO₃ by 2.6 Å. The work includes that, and another search could end elsewhere."]}, "run_times": ["structure search with the learned potential PET-MAD and D3 (162 atoms): 452 s on 16 vCPUs (AMD EPYC).", "r²SCAN+rVV10 potentials and edges of a bulk crystal in our DFT code, 2 runs (2 to 5 atoms): 4 to 5 s each on 16 vCPUs (AMD EPYC).", "HSE06 band edges of a bulk crystal in our DFT code, 2 runs (2 to 5 atoms): 6 to 7 s each on 16 vCPUs (AMD EPYC).", "r²SCAN+rVV10 relaxation of a slab in our DFT code, 3 runs (72 to 162 atoms): 27 to 559 s each on 16 vCPUs (AMD EPYC).", "r²SCAN+rVV10 single point of a slab in our DFT code, 3 runs (72 to 162 atoms): 57 to 244 s each on 16 vCPUs (Intel Xeon)."]}